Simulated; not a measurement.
{"property": "nucleation of a metal on a surface: a small cluster, flat against heaped", "metal": "Mn", "atoms": 3, "substrate": "Cu(100)", "series": ["Mn clusters on Cu(100), by the number of atoms", "Clusters of 3 atoms on Cu(100), by the metal", "Clusters of 3 Mn atoms, by the substrate"], "slab": "The slab was cut from the bulk crystal, and its lowest 32 atoms are held. Its cell has 80 atoms.", "method": "Plane-wave PAW DFT, with a dipole correction, a 3×3 k-mesh and 0.15 eV of Gaussian smearing, from which the energies are extrapolated to none. r²SCAN+rVV10 (cutoff 510 eV) chose the structures. RPBE (420 eV) and PBEsol (420 eV) relaxed those again wherever they give a value, with no wider search. Each of these has its own lattice constant. In the DFT code each final energy had a search for lower electronic states with collinear spins, which doesn't try every magnetic order. There is no spin–orbit, zero-point or thermal term, and no vibrations were calculated. The free atom is in each method's lowest state, which needn't be the real atom's.", "search": "The learned potentials PET-MAD-S v1.6.0 and PET-OMat-S v1.0.0 (with D3) relaxed 200 random, grown and altered starts, and any that split or came within 4.3 Å of its periodic image was dropped. r²SCAN+rVV10 at 450 eV on a 2×2 k-mesh shifted off Γ began to relax 5 of their low structures, and went on with 5, of which 1 had the full settings. A potential also chose some of the relaxations' steps, but every structure here ends on DFT's own forces (at most 0.06 eV/Å, or 0.08 in the other relaxed methods).", "definitions": "A cluster is heaped if an atom sits on top of others, or stands over 1.2 Å above one and clearly further from the slab, so an upright one counts. Any other is called flat, and can be tilted, puckered or even three-dimensional. Either may be a saddle. One under which a bond of the slab has parted counts apart, as reacted. Reactions, alloying and defects weren't searched for. But for their difference, the energies are of the lower of flat and heaped, and a positive binding is a gain.", "known_errors": "This method missed our own marks against measurements. In r²SCAN+rVV10, dimers' binding on metals had a median error of 47% (0.09 eV; always guessing the measured median gives 34%), too strong in 6 of 14, with the right sign in 10 of 11 changes over 0.1 eV. Lone atoms' binding, nearly all on metals, had a median error of 26% (0.53 eV; always guessing the measured median gives 15%), too strong in 21 of 26, with the right sign in 48 of 62 changes over 0.1 eV. Whether the flat cluster of six is the lower gave the observed wetting in 50 of 59 pairs, and wrongly said 'wets' in 9 and 'does not wet' in 0, while guessing that metals alone are wetted gets 50. No nitride, silica or passivated face was among these. A search of twice the effort from another seed, on 25 random pairs of this sort, ended over 0.1 eV lower for 8 of 129 structures and as much higher for 1 (by at most 1.2 eV, or 11% of that one's binding against free atoms). It found 6 forms that the first hadn't, and missed 3. With a denser mesh (and a metal one layer thicker) or a wider sheet, the binding per atom of 12 clusters of four against free atoms moved by at most 0.09 eV (2%). Heaped less flat moved by at most 0.11 eV (10% of its mean size), but for one case whose new search missed the lowest heap, by 2.0 eV.", "energies_eV": {"binding per atom, against lone adatoms": {"r²SCAN+rVV10": 0.2, "RPBE": 0.26, "PBEsol": 0.32}, "binding of the last atom, against a lone adatom": {"r²SCAN+rVV10": 0.31, "RPBE": 0.41, "PBEsol": 0.52}, "binding per atom, against free atoms": {"r²SCAN+rVV10": 3.02, "RPBE": 2.41, "PBEsol": 3.36}}, "agreement_on_the_sign": {"binding per atom, against lone adatoms": "all 3 methods agree"}, "forms_not_found": {"heaped": "Of the heaped structures that r²SCAN+rVV10 followed, 1 became flat."}, "structures_in_r²SCAN+rVV10": {"surface_cell_ang": [[10.07, 0.0], [0.0, 10.07]], "flat": {"shape": "planar", "raised_atoms": 0, "distances_between_neighbours_ang": [2.7, 2.7], "each_atom's_nearest_in_the_slab_ang": ["Cu 2.52, Cu 2.52, Cu 2.54, Cu 2.57", "Cu 2.52, Cu 2.52, Cu 2.54, Cu 2.57", "Cu 2.46, Cu 2.54, Cu 2.54, Cu 2.67"], "heights_over_the_clean_slab's_highest_atom_but_H_ang": [1.82, 1.82, 1.81], "largest_move_of_a_slab_atom_but_H_ang": 0.09, "bader_charge_e": 1.3, "atoms'_Hirshfeld_moments_muB": [4.6, 4.6, -4.5], "moment_of_the_cell_muB": 5.0, "work_function_eV": 3.97, "binding_within_the_cluster_lifted_off_and_frozen_eV": 1.73, "binding_of_that_frozen_cluster_to_the_slab_eV": 7.34, "distance_to_its_periodic_image_ang": 7.4, "atoms_from_its_middle_ang": ["Mn -1.74 -0.79 0.00", "Mn 0.79 1.74 0.00", "Mn 0.95 -0.95 -0.01"], "nearest_slab_atoms_ang": ["Cu 2.12 -2.12 -1.83", "Cu -0.47 0.47 -1.77", "Cu -2.99 0.46 -1.80", "Cu -0.46 2.99 -1.80", "Cu 2.08 2.98 -1.79", "Cu -2.98 -2.08 -1.79", "Cu 2.15 0.45 -1.75", "Cu -0.45 -2.15 -1.75"]}}, "lone_adatom": {"binding_against_the_free_atom_eV": {"r²SCAN+rVV10": 2.82, "RPBE": 2.15, "PBEsol": 3.04}, "in_r²SCAN+rVV10": {"each_atom's_nearest_in_the_slab_ang": ["Cu 2.52, Cu 2.52, Cu 2.52, Cu 2.52"], "heights_over_the_clean_slab's_highest_atom_but_H_ang": [1.79], "largest_move_of_a_slab_atom_but_H_ang": 0.03, "bader_charge_e": 0.53, "atoms'_Hirshfeld_moments_muB": [4.8], "moment_of_the_cell_muB": 5.1, "work_function_eV": 4.2}}, "free_atom's_unpaired_electrons": {"r²SCAN+rVV10": 5.0, "RPBE": 5.0, "PBEsol": 5.0}, "clean_slab_in_r²SCAN+rVV10": {"work_function_eV": 4.6}, "other_runs": "Those of the lone adatom, the clean slab and the other references are in this pair's record of two atoms, and each smaller cluster's in its own.", "run_times": ["search for a cluster's structures on the learned potential PET-MAD-S v1.6.0 (83 atoms): 592 s on 8 vCPUs (AMD EPYC).", "search for a cluster's structures on the learned potential PET-OMat-S v1.0.0 (83 atoms): 245 s on 8 vCPUs (Intel Xeon).", "r²SCAN+rVV10 points of a first look at a cluster (first steps chosen on PET-MAD-S v1.6.0, corrected to them), in the DFT code, 2 runs (83 atoms): 637 to 1,156 s each on 8 vCPUs (AMD EPYC 9755, Intel Xeon).", "r²SCAN+rVV10 points of a first look at a cluster (first steps chosen on PET-OMat-S v1.0.0, corrected to them), in the DFT code, 3 runs (83 atoms): 610 to 644 s each on 8 vCPUs (AMD EPYC 9755).", "r²SCAN+rVV10 points that relax a cluster (first steps chosen on PET-MAD-S v1.6.0, corrected to them), in the DFT code, 2 runs (83 atoms): 686 to 2,799 s each on 8 vCPUs (AMD EPYC 9755, Intel Xeon).", "r²SCAN+rVV10 points that relax a cluster, with the search for lower states (first steps chosen on PET-MAD-S v1.6.0, corrected to them), in the DFT code (83 atoms): 1,294 s on 16 vCPUs (Intel Xeon).", "RPBE points that relax a cluster, with the search for lower states (first steps chosen on PET-MAD-S v1.6.0, corrected to them), in the DFT code (83 atoms): 923 s on 16 vCPUs (AMD EPYC).", "PBEsol points that relax a cluster, with the search for lower states (first steps chosen on PET-MAD-S v1.6.0, corrected to them), in the DFT code (83 atoms): 1,263 s on 16 vCPUs (Intel Xeon).", "r²SCAN+rVV10 single points of a cluster lifted off its slab, with the search for lower states, in the DFT code (3 atoms): 147 s on 8 vCPUs (AMD EPYC)."]}